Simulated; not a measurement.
{"property": "segregation of a dopant, solute or vacancy to a planar fault", "host": "NiAl", "host_structure": "B2", "fault": "antiphase boundary on (1 1 2), with a shift of 1/2[1 1 -1]", "guest": "Mo on a site of Al", "series": ["Guests on sites of Al at the antiphase boundary on (1 1 2), with a shift of 1/2[1 1 -1] in B2 NiAl"], "definition": "A segregation energy is that of the cell with the guest at a site, less that with it at the reference, 12.3 Å from the fault's middle. A negative one means that the fault binds the guest.", "method": "r²SCAN, with plane waves and PAW, in a fixed periodic cell of 168 sites, in which the faults lie 25 Å apart and the guest 8.1 Å from its images. The learned potential PET-MAD, which knows no charge, relaxed 15 starts, with the guest or its neighbours pushed off each site. r²SCAN relaxed every atom, from each ideal site, keeping each start's symmetry. The plane waves faded out smoothly about a cutoff of 480 eV, with Gaussian smearing of 0.2 eV, and energies are taken to zero width. It was relaxed on 3×3×1 k-points, and its energy is on 9×7×2. The DFT code's search for lower electronic states ran on each final structure, on the coarser mesh, and included magnetic ones. PBEsol and RPBE repeated the main sites as single points on r²SCAN's structures, at 360 and 360 eV. The structures were scaled by 0.999 for PBEsol and 1.018 for RPBE, which brings the pure host to that functional's own volume. There is no spin–orbit coupling, and no vibration or temperature. Neighbours are listed out to 3.03 Å, or to 1.22 times the nearest one's distance if that is more.", "known_errors": "These segregation energies haven't been checked against measurements. Wider or longer cells, or denser k-meshes, moved the energies of ten substitutional solutes in nonmagnetic elemental metals by 0.005 eV (5%) on average, and at most by 0.02. Larger cells weren't tried in compounds. A search with three times the starts and no symmetry changed one of 13 cases drawn at random, none of them an interstitial, by over 0.01 eV. That was Ni in TiN, by 0.06, which can leave its site in several directions. A metal's expansion is an estimate, corrected by the finer mesh's stress and a guessed stiffness, and can differ by 0.05 Å from its relaxed structure's.", "segregation_energy_on_the_site_nearest_the_fault's_middle_eV": {"r2SCAN": -0.717, "PBEsol": -0.678, "RPBE": -0.648}, "agreement": "The methods agree on the sign. They span 0.069, or 10% of their mean size.", "sites": [{"height_ang": -0.64, "segregation_energy_eV": {"r2SCAN": -0.717, "PBEsol": -0.678, "RPBE": -0.648}, "r2SCAN": {"without_the_guest": {"neighbours_ang": "2 Ni at 2.422, 1 Ni at 2.462, 1 Ni at 2.471, 1 Ni at 2.496, 1 Al at 2.655, 2 Al at 2.712, 2 Ni at 2.738, 1 Al at 2.740, 2 Al at 3.000", "bader_charge_e": 1.58}, "neighbours_ang": "1 Ni at 2.459, 2 Ni at 2.492, 1 Ni at 2.534, 1 Ni at 2.559, 1 Al at 2.579, 2 Al at 2.639, 2 Ni at 2.784, 1 Al at 2.904, 2 Al at 2.954, 1 Ni at 2.957", "move_off_the_site_ang": 0.16, "bader_charge_e": -0.34, "segregation_on_the_coarser_mesh_eV": -0.716}}, {"height_ang": -1.78, "segregation_energy_eV": {"r2SCAN": -0.442, "PBEsol": -0.423, "RPBE": -0.39}, "r2SCAN": {"without_the_guest": {"neighbours_ang": "1 Ni at 2.448, 3 Ni at 2.457, 2 Ni at 2.483, 1 Ni at 2.513, 1 Al at 2.655, 2 Al at 2.797, 1 Al at 2.883, 1 Ni at 2.982, 2 Al at 3.000", "bader_charge_e": 1.8}, "neighbours_ang": "2 Ni at 2.465, 1 Ni at 2.506, 1 Ni at 2.516, 1 Ni at 2.534, 2 Ni at 2.554, 1 Al at 2.578, 1 Ni at 2.823, 2 Al at 2.869, 2 Al at 2.931, 1 Al at 3.010", "move_off_the_site_ang": 0.15, "bader_charge_e": 0.1, "segregation_on_the_coarser_mesh_eV": -0.458}}, {"height_ang": -2.92, "segregation_energy_eV": {"r2SCAN": -0.093}, "r2SCAN": {"without_the_guest": {"neighbours_ang": "1 Ni at 2.468, 4 Ni at 2.478, 2 Ni at 2.495, 1 Ni at 2.602, 1 Al at 2.740, 2 Al at 2.797, 1 Al at 2.849, 2 Al at 2.888", "bader_charge_e": 1.93}, "neighbours_ang": "2 Ni at 2.476, 1 Ni at 2.496, 3 Ni at 2.503, 1 Ni at 2.508, 1 Ni at 2.572, 1 Al at 2.757, 2 Al at 2.811, 1 Al at 2.879, 2 Al at 2.913", "move_off_the_site_ang": 0.03, "bader_charge_e": 0.42, "segregation_on_the_coarser_mesh_eV": -0.086}}, {"height_ang": -11.12, "segregation_energy_eV": {"r2SCAN": -0.001}, "r2SCAN": {"without_the_guest": {"neighbours_ang": "8 Ni at 2.481, 6 Al at 2.863", "bader_charge_e": 1.94}, "neighbours_ang": "5 Ni at 2.490, 3 Ni at 2.495, 4 Al at 2.878, 1 Al at 2.885, 1 Al at 2.891", "move_off_the_site_ang": 0.01, "bader_charge_e": 0.47, "segregation_on_the_coarser_mesh_eV": 0.0}}, {"height_ang": -12.29, "role": "the reference", "stands_at_eV": 0.0, "r2SCAN": {"without_the_guest": {"neighbours_ang": "8 Ni at 2.481, 6 Al at 2.863", "bader_charge_e": 1.94}, "neighbours_ang": "8 Ni at 2.492, 4 Al at 2.877, 2 Al at 2.890", "move_off_the_site_ang": 0.0, "bader_charge_e": 0.47}}], "relaxation_volume_at_the_reference_from_the_cell's_pressure_r2SCAN_ang3": 4.6, "clean_fault_r2SCAN": {"energy_mJ_per_m2": 826, "expansion_along_the_normal_ang": 0.14, "volume_for_each_site_ang3": 11.81}, "perfect_crystal_r2SCAN": {"space_group": "Pm-3m (221)", "unstrained_cell_to_which_the_indices_refer": {"a_ang": 2.864, "b_ang": 2.864, "c_ang": 2.864, "alpha": 90.0, "beta": 90.0, "gamma": 90.0}, "bulk_modulus_at_fixed_shape_and_sites_GPa": 176}, "structures_r2SCAN": {"about": "The atoms are those nearest the guest, in Å from it, with z along the fault's normal.", "cell_ang": [[8.1, 0.0, 0.0], [0.0, 9.921, 0.0], [-2.025, -2.5, 24.695]], "at_a_height_of_-0.64_ang": ["Mo 0.000 0.000 0.000", "Ni 0.003 2.459 0.001", "Ni 1.996 -0.745 -1.291", "Ni -1.998 -0.746 -1.289", "Ni -0.001 0.849 -2.387", "Ni 0.000 -2.559 0.003", "Al -0.002 -0.847 2.436", "Al -2.057 1.025 1.298", "Al 2.056 1.029 1.298", "Ni 2.057 -1.468 1.164", "Ni -2.059 -1.472 1.163", "Al -0.001 -1.626 -2.406", "Al 2.021 1.757 -1.247", "Al -2.020 1.758 -1.246", "Ni 0.000 1.663 2.445", "Al 2.022 -3.193 -1.280", "Al -2.023 -3.193 -1.279", "Al 4.049 -0.135 -0.144", "Ni 0.000 -3.303 2.436", "Ni 2.033 0.070 3.571", "Ni -2.035 0.069 3.572", "Al 0.000 3.330 -2.414", "Al 2.026 0.054 -3.592", "Al -2.027 0.054 -3.591", "Ni -2.032 3.524 1.162", "Ni 2.033 3.528 1.163"], "at_the_reference": ["Mo 0.000 0.000 0.000", "Ni -2.027 0.833 1.185", "Ni 0.000 2.491 0.001", "Ni 0.000 -2.491 -0.001", "Ni 2.027 -0.833 -1.185", "Ni -0.001 0.825 -2.352", "Ni -2.029 -0.835 -1.184", "Ni 2.029 0.835 1.184", "Ni 0.001 -0.825 2.352", "Al -2.035 -1.658 1.177", "Al -2.036 1.657 -1.177", "Al 2.036 -1.657 1.177", "Al 2.035 1.658 -1.177", "Al -0.001 -1.669 -2.359", "Al 0.001 1.669 2.359", "Al 4.050 0.000 0.000", "Al 0.000 3.302 -2.347", "Al 0.000 -3.302 2.347", "Al -2.027 3.312 1.174", "Al -2.027 -3.313 -1.174", "Al 2.027 3.313 1.174", "Al 2.027 -3.312 -1.174", "Al -2.026 0.006 3.523", "Al -2.027 -0.007 -3.523", "Al 2.027 0.007 3.523", "Al 2.026 -0.006 -3.523"]}, "run_times": ["r²SCAN relaxation of the perfect crystal, in the DFT code (2 atoms): 16 s on 8 vCPUs (AMD EPYC).", "a search of a boundary's structures on the learned potential PET-MAD (42 atoms): 54 s on 16 vCPUs (AMD EPYC).", "r²SCAN relaxation of a fault, with single points of it and of the perfect crystal, in the DFT code (42 atoms): 952 s on 16 vCPUs (AMD EPYC).", "a search of a guest's sites and forms on the learned potential PET-MAD (168 atoms): 68 s on 16 vCPUs (AMD EPYC).", "r²SCAN runs of the wide cell without a guest, in the DFT code, 2 runs (168 atoms): 504 to 805 s each on 16 vCPUs (Intel Xeon 6975P-C).", "r²SCAN relaxation and single point of a guest at one site, in the DFT code, 5 runs (168 atoms): 1,072 to 2,652 s each on 32 vCPUs (AMD EPYC 9755, Intel Xeon).", "PBEsol search for the perfect crystal's volume, in the DFT code (2 atoms): 5 s on 8 vCPUs (AMD EPYC).", "PBEsol single points on r²SCAN's structures, in the DFT code, 3 runs (168 atoms): 942 to 1,534 s each on 16 vCPUs (Intel Xeon 6975P-C, Intel Xeon Platinum 8488C).", "RPBE search for the perfect crystal's volume, in the DFT code (2 atoms): 7 s on 8 vCPUs (AMD EPYC).", "RPBE single points on r²SCAN's structures, in the DFT code (168 atoms): 958 s on 16 vCPUs (Intel Xeon 6975P-C).", "RPBE single points on r²SCAN's structures, in the DFT code, 2 runs (168 atoms): 661 to 886 s each on 32 vCPUs (AMD EPYC 9755)."]}